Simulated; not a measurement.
{"material": "Fd-3m ZnAl₂S₄(110) on Pn-3m Cu₂O(110)", "family": "junctions of semiconductors and insulators", "design": {"substrate": "Cu2O", "film": "ZnAl2S4", "fit": 1}, "method": "One abrupt interface between two stoichiometric slabs in vacuum, at 0 K, with the film strained to the substrate. Indices are on the axes of each space group's standard setting. Each crystal was relaxed beforehand in r²SCAN+rVV10 in VASP. The learned potential PET-MAD ranked its faces and endings, and with D3 chose the arrangement, and but for magnetic metals and some other magnets set the film's thinning and inner displacements and each slab's far face, which DFT holds as they are. r²SCAN+rVV10 in our DFT code (PAW, 480 eV, dipole correction) relaxed up to 6 Å on each side of the interface, and the same atoms of each slab alone, for up to three pairs of endings. The values are those of the pair with the highest work of separation less the cost of its two cuts, which is the potential's less what the bare slabs gain in DFT. Band edges are those of the unstrained bulk crystals in HSE06, plus any spin–orbit shift from r²SCAN in VASP, lined up by the atoms' potentials in each slab's middle, and followed to the interface along any field there.", "check_against_measurements": {"summary": "The valence offsets were compared with published measurements on 103 pairs, whatever face was measured, and the conduction offsets on 40, many of them derived from measured gaps. They were 0.91 and 0.93 eV off (root mean square). Half of the valence offsets were within 0.38 eV, but 19 missed by over 1 eV, and the worst by 3.9 eV. Sorted afterwards, those with a face that is said to be made neutral by a partly filled plane, or with a warning of a field, did no better than predicting no change, and those with a gap of over 6 eV were about 1.2 eV off. The work and the dipole are unchecked. About a fifth of the library was added after this comparison: most of its magnets, ordered alloys and semimetals, every crystal of over 24 atoms, and those with Pr, Nd or a noble gas.", "properties": {"valence offset": {"bar": "missed, with a mean error in a change of 0.92 eV, against a bar of 0.35 and 1.76 for predicting no change", "least_change_taken_as_resolved": "0.95 eV"}, "conduction offset": {"bar": "missed, with a mean error in a change of 0.70 eV, against a bar of 0.35 and 1.42 for predicting no change", "least_change_taken_as_resolved": "0.95 eV"}}}, "known_limit": "Our DFT code often warns that a k-mesh, which is shifted off Γ, lacks the crystal's symmetry. For 107 bulk crystals with that warning, the HSE06 gaps were within 0.1 eV of VASP's. Its effect on the slabs is untested.", "warnings": ["Nothing tests how far the two crystals would react in time, or whether this interface could be grown. Other faces, endings or oxygen contents can give very different values."], "caution": "Some of these results are doubtful; see the notes after them.", "substrate": {"formula": "Cu2O", "space_group": "Pn-3m", "lattice_lengths_A": [4.24, 4.24, 4.24], "face": "(110)", "cells_in_the_ending": 1, "outer_planes_before_relaxing": "Cu, Cu₂O₂ at 1.5 Å, Cu₂ at 3.0 Å (the cut goes through a plane of Cu₂, and leaves it partly filled, with Cu)", "on_the_relaxed_bare_face": "each element's outermost atom lies at a depth of 0.0 Å for Cu and 0.2 Å for O", "hse06_gap_eV": 1.95, "r2scan_rvv10_gap_without_spin_orbit_coupling_eV": 0.79, "spin_orbit_coupling_included": true, "bare_ionisation_energy_eV": 5.3, "bare_electron_affinity_eV": 3.35}, "film": {"formula": "ZnAl2S4", "space_group": "Fd-3m", "lattice_lengths_A": [9.982, 9.982, 9.982], "face": "(110)", "cells_in_the_ending": 1, "outer_planes_before_relaxing": "AlS₂, Zn₂Al₂S₄ at 1.9 Å (the cut goes through a plane of Al₂S₄, and leaves it partly filled, with AlS₂)", "on_the_relaxed_bare_face": "each element's outermost atom lies at a depth of 0.0 Å for S, 0.7 Å for Al and 1.7 Å for Zn", "note": "The lattice lengths are the unstrained crystal's, and the bare levels the strained film's.", "hse06_gap_eV": 3.41, "r2scan_rvv10_gap_without_spin_orbit_coupling_eV": 2.87, "spin_orbit_coupling_included": true, "bare_ionisation_energy_eV": 7.57, "bare_electron_affinity_eV": 4.16}, "fit": "1 cell of ZnAl₂S₄(110) on 3 of Cu₂O(110), with [1-10] along [1-11], in 76.3 Å² and 228 atoms; the film is strained by +4.0% and +4.0% in the plane and −2.1% along its normal", "values": {"valence_offset_eV": -1.34, "conduction_offset_eV": 0.12, "work_of_separation_J_per_m2": 1.08, "shortest_distance_across_A": 1.78, "interface_dipole_eV": 0.93, "alignment": "between types I and II, as the two conduction edges are nearly level"}, "standard_errors": {}, "definitions": {"valence_offset_eV": "The film's valence edge less the substrate's.", "conduction_offset_eV": "The film's conduction edge less the substrate's.", "work_of_separation_J_per_m2": "The energy to part the interface into two relaxed slabs, with the film still strained.", "shortest_distance_across_A": "The shortest distance between an atom of the substrate and one of the film.", "interface_dipole_eV": "How far joining raises the film's levels against the substrate's, from where a common vacuum level puts them."}, "search": ["the learned potential PET-MAD, with D3's dispersion, relaxed 32 placings, and has a work of separation of 1.19 J/m² for this one", "Cu₂O ends, before relaxing and in one cell of its face, in Cu, Cu₂O₂ at 1.5 Å, Cu₂ at 3.0 Å (the cut goes through a plane of Cu₂, and leaves it partly filled, with Cu)", "ZnAl₂S₄ ends, before relaxing and in one cell of its face, in AlS₂, Zn₂Al₂S₄ at 1.9 Å (the cut goes through a plane of Al₂S₄, and leaves it partly filled, with AlS₂)"], "other_endings": [], "bonding": "shortest distance across 1.78 Å (Al–O, the film's atom first); contacts within 1.17 times their covalent radii and 0.7 Å of both atoms' shortest: Al–O 1.3 per nm² at 1.78 Å, S–Cu 7.9 per nm² at 2.19–2.44 Å, Zn–Cu 3.9 per nm² at 2.38–2.86 Å, Al–Cu 1.3 per nm² at 2.83 Å", "structure": {"cell_A": [[4.24, 5.996, 0.0], [-8.48, 5.996, 0.0], [0.0, 0.0, 57.6]], "symbols": "Cu Cu Cu O O Cu Cu Cu Cu O O Cu Cu Cu Cu O O Cu Cu Cu Cu O O Cu Cu Cu Cu O O Cu Cu Cu Cu O O Cu Cu Cu Cu O O Cu Cu Cu Cu O O Cu Cu Cu Cu O O Cu Cu Cu Cu O O Cu Cu Cu Cu O O Cu Cu Cu Cu O O Cu Cu Cu Cu O O Cu Cu Cu Cu O O Cu Cu Cu Cu O O Cu Cu Cu Cu O O Cu Cu Cu Cu O O Cu Cu Cu Cu O O Cu Cu Cu Cu O O Cu Cu Cu Cu O O Cu Cu Cu Cu O O Cu Cu Cu Cu O O Cu Cu Cu Cu O O Cu Cu Cu Cu O O Cu S Al S Zn Zn Al Al S S S S S S Al Al S S Zn Zn Al Al S S S S S S Al Al S S Zn Zn Al Al S S S S S S Al Al S S Zn Zn Al Al S S S S S S Al Al S S Zn Zn Al Al S S S S S S Al Al S S Zn Zn Al Al S S S S S Al S", "substrate_atoms": 144, "positions_from_the_learned_potential_A": [[-2.42, 9.0, 6.7], [-5.12, 4.6, 7.52], [-0.88, 7.41, 7.51], [-4.19, 9.0, 7.36], [-1.99, 6.0, 7.38], [-3.1, 6.0, 8.83], [-3.32, 8.99, 9.02], [-1.0, 7.51, 10.37], [-5.24, 4.49, 10.37], [-4.19, 6.0, 10.33], [-2.09, 9.0, 10.4], [-3.18, 8.99, 11.85], [-3.18, 6.0, 11.85], [-5.3, 4.5, 13.35], [-1.06, 7.49, 13.35], [-4.24, 8.99, 13.35], [-2.12, 6.0, 13.35], [-3.18, 6.0, 14.85], [-3.18, 8.99, 14.85], [-1.06, 7.49, 16.35], [-5.3, 4.5, 16.35], [-4.24, 6.0, 16.35], [-2.12, 8.99, 16.35], [-3.18, 8.99, 17.85], [-3.18, 6.0, 17.85], [-5.3, 4.5, 19.35], [-1.06, 7.49, 19.35], [-4.24, 8.99, 19.35], [-2.12, 6.0, 19.35], [-3.18, 6.0, 20.85], [-3.18, 8.99, 20.85], [-1.06, 7.49, 22.35], [-5.3, 4.5, 22.35], [-4.24, 6.0, 22.35], [-2.12, 8.99, 22.35], [-3.18, 8.99, 23.85], [-3.18, 6.0, 23.85], [-5.24, 4.48, 25.38], [-1.11, 7.53, 25.34], [-4.1, 8.93, 25.44], [-2.25, 6.08, 25.38], [-3.32, 5.98, 26.89], [-3.05, 8.88, 26.97], [-1.06, 7.16, 27.97], [-5.27, 4.36, 28.33], [-4.21, 5.87, 28.5], [-2.04, 8.76, 28.54], [-7.53, 6.22, 29.43], [1.82, 3.0, 6.7], [-5.12, 10.59, 7.52], [-5.12, 7.41, 7.51], [0.05, 3.0, 7.36], [-6.23, 6.0, 7.38], [-7.34, 6.0, 8.83], [0.92, 3.0, 9.02], [-5.24, 7.51, 10.37], [-5.24, 10.48, 10.37], [-8.43, 6.0, 10.33], [-6.33, 9.0, 10.4], [1.06, 3.0, 11.85], [-7.42, 6.0, 11.85], [3.18, 4.5, 13.35], [-5.3, 7.49, 13.35], [-0.0, 3.0, 13.35], [-6.36, 6.0, 13.35], [-7.42, 6.0, 14.85], [1.06, 3.0, 14.85], [-5.3, 7.49, 16.35], [3.18, 4.5, 16.35], [0.0, 0.0, 16.35], [2.12, 3.0, 16.35], [1.06, 3.0, 17.85], [-7.42, 6.0, 17.85], [3.18, 4.5, 19.35], [-5.3, 7.49, 19.35], [-0.0, 3.0, 19.35], [-6.36, 6.0, 19.35], [-7.42, 6.0, 20.85], [1.06, 3.0, 20.85], [-5.3, 7.49, 22.35], [3.18, 4.5, 22.35], [0.0, 0.0, 22.35], [2.12, 3.0, 22.35], [1.06, 3.0, 23.85], [-7.42, 6.0, 23.85], [-5.15, 10.43, 25.3], [-5.21, 7.46, 25.37], [-0.1, 3.09, 25.24], [-6.3, 5.98, 25.31], [-7.57, 6.15, 26.63], [1.04, 2.96, 26.67], [-5.48, 7.24, 28.4], [3.01, 4.52, 27.98], [3.88, 6.21, 27.92], [-6.37, 8.87, 28.13], [1.21, 2.66, 29.79], [-2.42, 3.0, 6.7], [-0.88, 4.6, 7.52], [-0.88, 1.41, 7.51], [-4.19, 3.0, 7.36], [2.24, 6.0, 7.38], [1.14, 6.0, 8.83], [-3.32, 3.0, 9.02], [-1.0, 1.52, 10.37], [-1.0, 4.49, 10.37], [0.05, 6.0, 10.33], [-2.09, 3.0, 10.4], [-3.18, 3.0, 11.85], [1.06, 6.0, 11.85], [-1.06, 4.5, 13.35], [-1.06, 1.5, 13.35], [-4.24, 3.0, 13.35], [2.12, 6.0, 13.35], [1.06, 6.0, 14.85], [-3.18, 3.0, 14.85], [-1.06, 1.5, 16.35], [-1.06, 4.5, 16.35], [-0.0, 6.0, 16.35], [-2.12, 3.0, 16.35], [-3.18, 3.0, 17.85], [1.06, 6.0, 17.85], [-1.06, 4.5, 19.35], [-1.06, 1.5, 19.35], [-4.24, 3.0, 19.35], [2.12, 6.0, 19.35], [1.06, 6.0, 20.85], [-3.18, 3.0, 20.85], [-1.06, 1.5, 22.35], [-1.06, 4.5, 22.35], [-0.0, 6.0, 22.35], [-2.12, 3.0, 22.35], [-3.18, 3.0, 23.85], [1.06, 6.0, 23.85], [-1.14, 4.6, 25.26], [-1.01, 1.52, 25.18], [-4.2, 2.97, 25.38], [2.3, 5.95, 25.18], [1.1, 5.71, 26.55], [-3.43, 2.89, 27.07], [-1.49, 1.6, 28.27], [-1.48, 4.2, 28.16], [-0.43, 5.48, 27.43], [-2.65, 2.92, 28.73], [-2.62, 5.97, 29.7], [-2.25, 3.48, 50.9], [-0.59, 2.31, 50.13], [-7.11, 6.92, 50.46], [-3.53, 4.38, 49.17], [0.9, 5.75, 48.34], [-3.32, 11.32, 48.71], [-5.76, 7.86, 48.71], [0.78, 3.53, 48.73], [-3.74, 6.84, 49.02], [2.96, 6.61, 48.73], [-1.67, 9.77, 49.01], [-6.91, 6.78, 47.02], [-4.58, 9.62, 47.45], [-2.58, 8.21, 47.49], [-0.47, 2.23, 47.01], [-2.45, 3.62, 47.06], [-0.59, 6.8, 47.08], [2.78, 4.43, 45.48], [-5.56, 5.82, 45.3], [-1.56, 5.22, 45.43], [0.58, 8.25, 45.43], [-1.5, 9.48, 45.47], [2.69, 6.86, 45.38], [-3.42, 6.77, 45.47], [0.45, 3.7, 45.38], [-0.53, 6.76, 43.82], [-2.47, 3.63, 43.82], [-0.43, 2.2, 43.71], [-2.55, 8.2, 43.71], [-4.59, 9.63, 43.59], [-6.88, 6.76, 43.59], [-3.64, 4.47, 41.98], [0.66, 5.92, 41.98], [-3.61, 11.19, 41.98], [-5.74, 8.19, 41.98], [0.65, 3.51, 41.98], [-3.64, 6.89, 41.98], [2.92, 6.74, 41.98], [-1.67, 9.66, 41.98], [-6.89, 6.76, 40.36], [-4.59, 9.63, 40.37], [-2.55, 8.2, 40.25], [-0.43, 2.2, 40.25], [-2.47, 3.63, 40.13], [-0.52, 6.76, 40.13], [2.72, 4.47, 38.52], [-5.7, 5.92, 38.52], [-1.49, 5.2, 38.52], [0.62, 8.19, 38.52], [-1.47, 9.51, 38.52], [2.72, 6.89, 38.52], [-3.44, 6.74, 38.52], [0.45, 3.66, 38.52], [-0.53, 6.76, 36.91], [-2.47, 3.63, 36.91], [-0.43, 2.2, 36.79], [-2.55, 8.2, 36.79], [-4.59, 9.63, 36.68], [-6.88, 6.76, 36.68], [-3.6, 4.51, 35.02], [0.76, 5.82, 35.23], [-3.58, 11.19, 35.08], [-5.76, 8.19, 35.06], [0.64, 3.48, 35.07], [-3.65, 6.9, 35.02], [2.93, 6.73, 35.08], [-1.64, 9.66, 35.07], [-6.9, 6.75, 33.42], [-4.57, 9.67, 33.51], [-2.57, 8.27, 33.33], [-0.43, 2.08, 33.27], [-2.43, 3.67, 33.09], [-0.57, 6.72, 33.47], [2.73, 4.7, 31.8], [-6.01, 6.75, 31.15], [-1.02, 5.1, 31.91], [0.51, 7.91, 31.78], [-1.23, 9.5, 31.68], [2.62, 6.98, 31.56], [-3.64, 7.03, 31.49], [0.64, 3.55, 31.69], [-0.4, 6.41, 30.18], [-2.73, 8.72, 30.19], [-4.31, 10.26, 30.05]], "relaxed_positions_A": [[-2.42, 9.0, 6.7], [-5.12, 4.6, 7.52], [-0.88, 7.41, 7.51], [-4.19, 9.0, 7.36], [-1.99, 6.0, 7.38], [-3.1, 6.0, 8.83], [-3.32, 8.99, 9.02], [-1.0, 7.51, 10.37], [-5.24, 4.49, 10.37], [-4.19, 6.0, 10.33], [-2.09, 9.0, 10.4], [-3.18, 8.99, 11.85], [-3.18, 6.0, 11.85], [-5.3, 4.5, 13.35], [-1.06, 7.49, 13.35], [-4.24, 8.99, 13.35], [-2.12, 6.0, 13.35], [-3.18, 6.0, 14.85], [-3.18, 8.99, 14.85], [-1.06, 7.49, 16.35], [-5.3, 4.5, 16.35], [-4.24, 6.0, 16.35], [-2.12, 8.99, 16.35], [-3.18, 8.99, 17.85], [-3.18, 6.0, 17.85], [-5.3, 4.5, 19.35], [-1.06, 7.49, 19.35], [-4.24, 8.99, 19.35], [-2.12, 6.0, 19.35], [-3.18, 6.0, 20.85], [-3.18, 8.99, 20.85], [-1.06, 7.49, 22.35], [-5.3, 4.5, 22.35], [-4.24, 6.0, 22.35], [-2.12, 8.99, 22.35], [-3.18, 8.99, 23.85], [-3.18, 6.0, 23.85], [-5.24, 4.43, 25.39], [-1.11, 7.53, 25.36], [-4.12, 8.93, 25.44], [-2.27, 6.09, 25.39], [-3.3, 5.98, 26.94], [-3.07, 8.85, 26.96], [-1.09, 7.14, 27.96], [-5.28, 4.35, 28.32], [-4.22, 5.86, 28.53], [-2.06, 8.76, 28.53], [-7.51, 6.17, 29.41], [1.82, 3.0, 6.7], [-5.12, 10.59, 7.52], [-5.12, 7.41, 7.51], [0.05, 3.0, 7.36], [-6.23, 6.0, 7.38], [-7.34, 6.0, 8.83], [0.92, 3.0, 9.02], [-5.24, 7.51, 10.37], [-5.24, 10.48, 10.37], [-8.43, 6.0, 10.33], [-6.33, 9.0, 10.4], [1.06, 3.0, 11.85], [-7.42, 6.0, 11.85], [3.18, 4.5, 13.35], [-5.3, 7.49, 13.35], [0.0, 3.0, 13.35], [-6.36, 6.0, 13.35], [-7.42, 6.0, 14.85], [1.06, 3.0, 14.85], [-5.3, 7.49, 16.35], [3.18, 4.5, 16.35], [0.0, 0.0, 16.35], [2.12, 3.0, 16.35], [1.06, 3.0, 17.85], [-7.42, 6.0, 17.85], [3.18, 4.5, 19.35], [-5.3, 7.49, 19.35], [0.0, 3.0, 19.35], [-6.36, 6.0, 19.35], [-7.42, 6.0, 20.85], [1.06, 3.0, 20.85], [-5.3, 7.49, 22.35], [3.18, 4.5, 22.35], [0.0, 0.0, 22.35], [2.12, 3.0, 22.35], [1.06, 3.0, 23.85], [-7.42, 6.0, 23.85], [-5.18, 10.43, 25.33], [-5.22, 7.45, 25.36], [-0.08, 3.11, 25.26], [-6.28, 5.94, 25.29], [-7.51, 6.12, 26.64], [1.08, 2.97, 26.67], [-5.48, 7.22, 28.39], [3.02, 4.55, 27.95], [3.91, 6.23, 27.91], [-6.33, 8.88, 28.14], [1.21, 2.63, 29.77], [-2.42, 3.0, 6.7], [-0.88, 4.6, 7.52], [-0.88, 1.41, 7.51], [-4.19, 3.0, 7.36], [2.24, 6.0, 7.38], [1.14, 6.0, 8.83], [-3.32, 3.0, 9.02], [-1.0, 1.52, 10.37], [-1.0, 4.49, 10.37], [0.05, 6.0, 10.33], [-2.09, 3.0, 10.4], [-3.18, 3.0, 11.85], [1.06, 6.0, 11.85], [-1.06, 4.5, 13.35], [-1.06, 1.5, 13.35], [-4.24, 3.0, 13.35], [2.12, 6.0, 13.35], [1.06, 6.0, 14.85], [-3.18, 3.0, 14.85], [-1.06, 1.5, 16.35], [-1.06, 4.5, 16.35], [0.0, 6.0, 16.35], [-2.12, 3.0, 16.35], [-3.18, 3.0, 17.85], [1.06, 6.0, 17.85], [-1.06, 4.5, 19.35], [-1.06, 1.5, 19.35], [-4.24, 3.0, 19.35], [2.12, 6.0, 19.35], [1.06, 6.0, 20.85], [-3.18, 3.0, 20.85], [-1.06, 1.5, 22.35], [-1.06, 4.5, 22.35], [0.0, 6.0, 22.35], [-2.12, 3.0, 22.35], [-3.18, 3.0, 23.85], [1.06, 6.0, 23.85], [-1.15, 4.62, 25.31], [-1.0, 1.54, 25.2], [-4.16, 2.94, 25.4], [2.3, 5.97, 25.19], [1.11, 5.73, 26.56], [-3.41, 2.87, 27.11], [-1.45, 1.61, 28.32], [-1.47, 4.19, 28.21], [-0.45, 5.45, 27.4], [-2.64, 2.91, 28.79], [-2.6, 5.95, 29.72], [-2.22, 3.5, 50.92], [-0.57, 2.33, 50.16], [-7.09, 6.94, 50.49], [-3.51, 4.41, 49.2], [0.92, 5.77, 48.37], [-3.29, 11.34, 48.73], [-5.74, 7.88, 48.73], [0.8, 3.55, 48.76], [-3.72, 6.86, 49.04], [2.98, 6.63, 48.76], [-1.65, 9.79, 49.04], [-6.89, 6.8, 47.05], [-4.55, 9.64, 47.48], [-2.56, 8.23, 47.52], [-0.45, 2.25, 47.04], [-2.43, 3.64, 47.09], [-0.56, 6.82, 47.1], [2.81, 4.45, 45.5], [-5.53, 5.84, 45.33], [-1.53, 5.24, 45.46], [0.6, 8.27, 45.46], [-1.47, 9.5, 45.49], [2.71, 6.88, 45.41], [-3.39, 6.79, 45.49], [0.48, 3.72, 45.41], [-0.5, 6.78, 43.85], [-2.44, 3.65, 43.85], [-0.41, 2.22, 43.73], [-2.53, 8.22, 43.73], [-4.56, 9.65, 43.62], [-6.86, 6.78, 43.61], [-3.62, 4.49, 42.0], [0.68, 5.94, 42.0], [-3.59, 11.21, 42.0], [-5.71, 8.21, 42.0], [0.67, 3.53, 42.0], [-3.61, 6.91, 42.0], [2.95, 6.76, 42.0], [-1.65, 9.68, 42.0], [-6.86, 6.78, 40.39], [-4.56, 9.65, 40.39], [-2.53, 8.22, 40.28], [-0.41, 2.22, 40.27], [-2.44, 3.65, 40.16], [-0.5, 6.78, 40.16], [2.74, 4.49, 38.55], [-5.68, 5.94, 38.55], [-1.47, 5.22, 38.55], [0.65, 8.21, 38.55], [-1.45, 9.53, 38.55], [2.75, 6.91, 38.55], [-3.41, 6.76, 38.55], [0.47, 3.68, 38.55], [-0.5, 6.78, 36.93], [-2.44, 3.65, 36.94], [-0.41, 2.22, 36.82], [-2.53, 8.22, 36.82], [-4.56, 9.65, 36.7], [-6.86, 6.78, 36.7], [-3.59, 4.52, 35.02], [0.77, 5.86, 35.22], [-3.56, 11.21, 35.11], [-5.73, 8.21, 35.07], [0.66, 3.5, 35.08], [-3.63, 6.92, 35.05], [2.96, 6.75, 35.11], [-1.62, 9.67, 35.09], [-6.87, 6.77, 33.43], [-4.55, 9.69, 33.54], [-2.55, 8.29, 33.33], [-0.4, 2.1, 33.29], [-2.41, 3.71, 33.08], [-0.54, 6.75, 33.47], [2.72, 4.71, 31.84], [-5.99, 6.71, 31.16], [-0.99, 5.12, 31.9], [0.52, 7.94, 31.76], [-1.24, 9.52, 31.68], [2.63, 6.99, 31.59], [-3.63, 7.04, 31.5], [0.66, 3.54, 31.68], [-0.35, 6.41, 30.17], [-2.74, 8.75, 30.18], [-4.33, 10.27, 30.07]], "largest_force_eV_per_A": 0.014}, "notes_on_the_results": {"warnings": ["Cu₂O's bare levels, and so the dipole, are those of its partly filled plane, and may be far from a real surface's. So may the line-up, where the crystals hardly bond.", "In the slab of ZnAl₂S₄, the elements' potentials have shifted from the bulk's by amounts that differ by 0.26 eV, and their mean places its edges.", "ZnAl₂S₄'s bare levels, and so the dipole, are those of its partly filled plane, and may be far from a real surface's. So may the line-up, where the crystals hardly bond.", "The joined cell has next to no gap in r²SCAN, so the offsets depend on how the states there are filled.", "The joined cell has rearranged, moving an atom of Cu in Cu₂O by 3.4 Å, and another search could end elsewhere.", "Alone, the slab of Cu₂O has rearranged, moving an atom of Cu by 2.1 Å. Its bare levels are that slab's, and the work is measured against it."]}, "run_times": ["structure search with the learned potential PET-MAD and D3 (228 atoms): 796 s on 16 vCPUs (AMD EPYC).", "r²SCAN+rVV10 potentials and edges of a bulk crystal in our DFT code, 2 runs (6 to 14 atoms): 6 to 11 s each on 16 vCPUs (AMD EPYC, Intel Xeon).", "HSE06 band edges of a bulk crystal in our DFT code, 2 runs (6 to 14 atoms): 9 to 12 s each on 16 vCPUs (AMD EPYC).", "r²SCAN+rVV10 relaxation of a slab in our DFT code, 3 runs (84 to 228 atoms): 43 to 682 s each on 16 vCPUs (AMD EPYC).", "r²SCAN+rVV10 single point of a slab in our DFT code, 3 runs (84 to 228 atoms): 65 to 486 s each on 16 vCPUs (AMD EPYC, Intel Xeon)."]}